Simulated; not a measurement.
{"series": "Thermal ALD from Co(Me-amd)2 and SiH3CH3", "what_changes": "the film or its face", "about": "These values are gathered from the members' own records, and the series may have further members that aren't given here. A pair of members is compared in the methods that have both. The methods disagree on it if two put it in opposite orders, each by more than any stated margin, and it's otherwise too close to tell if one is within that margin. Signs are counted likewise. A percentage is null where the mean size is within the margin. Agreement between methods doesn't show that they're right.", "quantities": [{"quantity": "the lowest temperature at which the precursor by itself goes on depositing its metal, or a carbide, nitride, oxide or phosphide of it, in K", "methods_and_checks": ["Our own mean-field simulations of thermal ALD on one face of the film, every 25 °C from 50 to 650 °C, with rate constants from plane-wave DFT: rev-vdW-DF2's structures and vibrations, and each functional's single points. Doses are 10 Pa of the precursor for 2 s and 100 Pa of each co-reactant for 10 s. optB88-vdW is close kin to rev-vdW-DF2, and RPBE has no dispersion, which can give a molecule a false barrier to landing. The model has only the film's own surface and buries free carbon only where a quantity says so, so it can miss the decomposition that ends a real window. It assumes that by-products never return, so that an uphill cycle can run, that a dose of Si or B limits itself, and that just one layer of a compound film can react in a cycle, and mixes freely. It also assumes that H and a co-reactant's own species don't crowd the precursor's, though in DFT's layers they do. Many windows rest on that, so a note gives rev-vdW-DF2's value with shared crowding where it differs. Each cycle has its own list of steps, whose choice can change a carbon-bearing precursor's growth hundreds of times, and decide whether there is any. A full layer can jam, since a step's products need their whole size in it, which can give a false lack of growth. Growth can be very sensitive to those sizes: making one residue 7% smaller cut one cycle's a hundredfold, and giving fragments that differ only in H their own sizes, in place of one, moved some onsets by over 200 K, in several functionals alike. Growth counts as the film's where it's near its composition, the precursor doesn't go on depositing with its residues, and no one foreign solid stays favoured, with over one atom a nm² of its foreign elements on the face, through all the doses (in unlimited growth, the precursor's) of the last cycle, or of most of the last ones where they swing. One usually is after some dose, so a real film may be impure. Growth doesn't count as self-limited where a longer dose of the precursor, or of a co-reactant with Al or Zn, was found to raise the deposit steeply, to several layers. All four functionals put every checked deposition from a halide, a carbonyl or RuO4 too far uphill, by about half of its enthalpy's mean size, so a lack of growth, or etching, may be false even where they agree. This model missed our pass mark against published processes (70% of each outcome right, and temperatures within 50 K, better than guessing their median and 75% in order). So did an earlier version, whose cases guided its changes. It ran at its own doses, on flat faces, and is fitted to no case, but wasn't built blind to any. Growth counted, self-limited or not, at any temperature that the paper tried, unless one foreign solid stayed favoured. The figures are rev-vdW-DF2's. Its new cases are too few for a pass. Of 6 processes that grew the metal, it grew it in 3, but all of those are just old cases with one more dose. In 6 that grew an oxide or a nitride, it grew no metal, but nothing else either. For 7 precursors, its temperatures of decomposition were a mean 219 K from the published ones (42% of the absolute temperature; +162 K with its sign), or 120 K (23%; +40 K) if their carbon can become graphite, against 85 K for guessing their median. Many of the published ones are only upper bounds, and one is disputed. On the old cases, which are no test of the changes, it grew the metal in 19 of the 24 that did (RPBE in 4, and rev-vdW-DF2 in 2 if every adsorbate crowds every other), and wrongly in 3 of the 11 that didn't. It was off by 78 K (16%; +58 K) in 18 lowest reported temperatures of growth, against 47 K for guessing, and by 267 K (50%; +255 K) in 8 of decomposition, or 126 K (24%; +37 K) with graphite, against 86 K. Temperatures outside 50 to 650 °C count as those ends, and without graphite 9 of the 15 precursors didn't decompose below 650 °C. Most of the processes that grew the metal burn the ligands of Ru, Rh or Ir, and none confirms the model's growth from a chloride, or of a silicide or an aluminide. The model also missed our pass mark on published processes for Co, Cu, Ni, Pt, W and four nitrides, with no silicide or aluminide among them. They were listed beforehand, but the model was then changed after runs on closely related cycles, and a few weren't calculated. In rev-vdW-DF2 it grew the metal in 13 of 15 that did (7 if every adsorbate crowds every other, and 4 in RPBE), though two of those were only a Cu precursor's own decomposition. The count stayed at 13 until more of nitrogen's steps were added, which made it 14, but that came after these results had been seen, so the gain is no test. It grew the metal in just 2 of 12 more that had been set aside as poorer tests. It grew a conducting nitride in 2 of 10 that did, and only from 450 °C. Of 28 that gave an oxide, another nitride or nothing, it wrongly grew the conductor in 11 (4 with that crowding), and nothing in 14. With O₂ or O₃ as the only co-reactant, all 12 processes of Co, Cu, Ni and W really gave oxides, but it gave the metal in 7. It was off by a mean 122 K (23% of the absolute temperature; +89 K with its sign) in 11 lowest reported temperatures of growth, most of all on the nitrides, against 79 K for guessing their median. In 11 temperatures of decomposition, many only bounds and none on Cu or Ni, it was off by 264 K (51%; +264 K), or 135 K (26%; +84 K) with graphite, against 66 K. Those figures count as 650 °C the 2 that didn't grow below that, and the 7 that didn't decompose (1 with graphite)."], "members": [{"member": "CoSi(100)", "note": "Perhaps lower in rev-vdW-DF2, optB88-vdW and RPBE. With shared crowding, 348 K. Any metal from the precursor by itself grows at this compound face's rates, though it would soon cover the face, so such growth may be false. As the precursor lands, a ligand already lets go of much of its hold on the metal, so its binding includes that, and its first barriers aren't those of the whole molecule. Whether a search finds such a form is partly chance, and can make similar precursors' binding differ by over 2 eV. The precursor's carbon has no sink in the model's main runs, so any that stays shuts the face, and limits the growth by assumption. A lack of deposition by the precursor alone, or a window's upper end, is therefore no sign that it's stable. In the other limit, if its carbon can also become graphite with no barrier, which may be too easy, the precursor alone first goes on depositing at 50 °C in rev-vdW-DF2. Only bare C atoms and chains become graphite, so any other fragments can jam the face, and delay that by over 100 K. Each functional takes free Co(Me-amd)2 at its own lowest spin, with 1 unpaired electron in rev-vdW-DF2, but 3 in r²SCAN+rVV10. On the face they all began from rev-vdW-DF2's spin, so one that favours another may bind it too weakly, by up to several tenths of an eV.", "rev-vdW-DF2": 323.0, "r²SCAN+rVV10": 423.0, "optB88-vdW": 323.0, "RPBE": 323.0}, {"member": "CoSi₂(110)", "note": "No temperature can be given in rev-vdW-DF2, r²SCAN+rVV10, optB88-vdW and RPBE. The precursor's carbon has no sink in the model's main runs, so any that stays shuts the face, and limits the growth by assumption. A lack of deposition by the precursor alone, or a window's upper end, is therefore no sign that it's stable. In the other limit, if its carbon can also become graphite with no barrier, which may be too easy, the precursor alone first goes on depositing at 350 °C in rev-vdW-DF2. Only bare C atoms and chains become graphite, so any other fragments can jam the face, and delay that by over 100 K. Each functional takes free Co(Me-amd)2 at its own lowest spin, with 1 unpaired electron in rev-vdW-DF2, but 3 in r²SCAN+rVV10. On the face they all began from rev-vdW-DF2's spin, so one that favours another may bind it too weakly, by up to several tenths of an eV."}, {"member": "CoSi₂(111)", "note": "With shared crowding, 573 K. Any metal from the precursor by itself grows at this compound face's rates, though it would soon cover the face, so such growth may be false. As the precursor lands, a ligand already lets go of much of its hold on the metal, so its binding includes that, and its first barriers aren't those of the whole molecule. Whether a search finds such a form is partly chance, and can make similar precursors' binding differ by over 2 eV. The precursor's carbon has no sink in the model's main runs, so any that stays shuts the face, and limits the growth by assumption. A lack of deposition by the precursor alone, or a window's upper end, is therefore no sign that it's stable. In the other limit, if its carbon can also become graphite with no barrier, which may be too easy, the precursor alone first goes on depositing at 250 °C in rev-vdW-DF2. Only bare C atoms and chains become graphite, so any other fragments can jam the face, and delay that by over 100 K. Each functional takes free Co(Me-amd)2 at its own lowest spin, with 1 unpaired electron in rev-vdW-DF2, but 3 in r²SCAN+rVV10. On the face they all began from rev-vdW-DF2's spin, so one that favours another may bind it too weakly, by up to several tenths of an eV.", "rev-vdW-DF2": 523.0, "r²SCAN+rVV10": 448.0, "optB88-vdW": 548.0, "RPBE": 748.0}], "agreement": {"margin": 25.0, "all methods but RPBE": {"on_each_member's_sign": {"agree": 2, "disagree": 0}, "on_each_pair's_order": {"agree": 0, "disagree": 0, "too_close_to_tell": 1}}, "all methods": {"on_each_member's_sign": {"agree": 2, "disagree": 0}, "on_each_pair's_order": {"agree": 0, "disagree": 0, "too_close_to_tell": 1}}, "r²SCAN+rVV10 against rev-vdW-DF2": {"on_each_member's_sign": {"agree": 2, "disagree": 0}, "on_each_pair's_order": {"agree": 0, "disagree": 0, "too_close_to_tell": 1}, "mean_difference": 12.5, "mean_absolute_difference_as_percent_of_the_mean_size": 20.7, "mean_absolute_difference_in_changes_between_members_as_percent_of_their_mean_size": 87.5}, "optB88-vdW against rev-vdW-DF2": {"on_each_member's_sign": {"agree": 2, "disagree": 0}, "on_each_pair's_order": {"agree": 1, "disagree": 0}, "mean_difference": 12.5, "mean_absolute_difference_as_percent_of_the_mean_size": 3.0, "mean_absolute_difference_in_changes_between_members_as_percent_of_their_mean_size": 12.5}, "RPBE against rev-vdW-DF2": {"on_each_member's_sign": {"agree": 2, "disagree": 0}, "on_each_pair's_order": {"agree": 1, "disagree": 0}, "mean_difference": 112.0, "mean_absolute_difference_as_percent_of_the_mean_size": 26.6, "mean_absolute_difference_in_changes_between_members_as_percent_of_their_mean_size": 112.5}}}, {"quantity": "the lowest temperature at which one dose of the precursor by itself leaves a C atom a nm² in broken ligands, in K", "methods_and_checks": ["Our own mean-field simulations of thermal ALD on one face of the film, every 25 °C from 50 to 650 °C, with rate constants from plane-wave DFT: rev-vdW-DF2's structures and vibrations, and each functional's single points. Doses are 10 Pa of the precursor for 2 s and 100 Pa of each co-reactant for 10 s. optB88-vdW is close kin to rev-vdW-DF2, and RPBE has no dispersion, which can give a molecule a false barrier to landing. The model has only the film's own surface and buries free carbon only where a quantity says so, so it can miss the decomposition that ends a real window. It assumes that by-products never return, so that an uphill cycle can run, that a dose of Si or B limits itself, and that just one layer of a compound film can react in a cycle, and mixes freely. It also assumes that H and a co-reactant's own species don't crowd the precursor's, though in DFT's layers they do. Many windows rest on that, so a note gives rev-vdW-DF2's value with shared crowding where it differs. Each cycle has its own list of steps, whose choice can change a carbon-bearing precursor's growth hundreds of times, and decide whether there is any. A full layer can jam, since a step's products need their whole size in it, which can give a false lack of growth. Growth can be very sensitive to those sizes: making one residue 7% smaller cut one cycle's a hundredfold, and giving fragments that differ only in H their own sizes, in place of one, moved some onsets by over 200 K, in several functionals alike. Growth counts as the film's where it's near its composition, the precursor doesn't go on depositing with its residues, and no one foreign solid stays favoured, with over one atom a nm² of its foreign elements on the face, through all the doses (in unlimited growth, the precursor's) of the last cycle, or of most of the last ones where they swing. One usually is after some dose, so a real film may be impure. Growth doesn't count as self-limited where a longer dose of the precursor, or of a co-reactant with Al or Zn, was found to raise the deposit steeply, to several layers. All four functionals put every checked deposition from a halide, a carbonyl or RuO4 too far uphill, by about half of its enthalpy's mean size, so a lack of growth, or etching, may be false even where they agree. This model missed our pass mark against published processes (70% of each outcome right, and temperatures within 50 K, better than guessing their median and 75% in order). So did an earlier version, whose cases guided its changes. It ran at its own doses, on flat faces, and is fitted to no case, but wasn't built blind to any. Growth counted, self-limited or not, at any temperature that the paper tried, unless one foreign solid stayed favoured. The figures are rev-vdW-DF2's. Its new cases are too few for a pass. Of 6 processes that grew the metal, it grew it in 3, but all of those are just old cases with one more dose. In 6 that grew an oxide or a nitride, it grew no metal, but nothing else either. For 7 precursors, its temperatures of decomposition were a mean 219 K from the published ones (42% of the absolute temperature; +162 K with its sign), or 120 K (23%; +40 K) if their carbon can become graphite, against 85 K for guessing their median. Many of the published ones are only upper bounds, and one is disputed. On the old cases, which are no test of the changes, it grew the metal in 19 of the 24 that did (RPBE in 4, and rev-vdW-DF2 in 2 if every adsorbate crowds every other), and wrongly in 3 of the 11 that didn't. It was off by 78 K (16%; +58 K) in 18 lowest reported temperatures of growth, against 47 K for guessing, and by 267 K (50%; +255 K) in 8 of decomposition, or 126 K (24%; +37 K) with graphite, against 86 K. Temperatures outside 50 to 650 °C count as those ends, and without graphite 9 of the 15 precursors didn't decompose below 650 °C. Most of the processes that grew the metal burn the ligands of Ru, Rh or Ir, and none confirms the model's growth from a chloride, or of a silicide or an aluminide. The model also missed our pass mark on published processes for Co, Cu, Ni, Pt, W and four nitrides, with no silicide or aluminide among them. They were listed beforehand, but the model was then changed after runs on closely related cycles, and a few weren't calculated. In rev-vdW-DF2 it grew the metal in 13 of 15 that did (7 if every adsorbate crowds every other, and 4 in RPBE), though two of those were only a Cu precursor's own decomposition. The count stayed at 13 until more of nitrogen's steps were added, which made it 14, but that came after these results had been seen, so the gain is no test. It grew the metal in just 2 of 12 more that had been set aside as poorer tests. It grew a conducting nitride in 2 of 10 that did, and only from 450 °C. Of 28 that gave an oxide, another nitride or nothing, it wrongly grew the conductor in 11 (4 with that crowding), and nothing in 14. With O₂ or O₃ as the only co-reactant, all 12 processes of Co, Cu, Ni and W really gave oxides, but it gave the metal in 7. It was off by a mean 122 K (23% of the absolute temperature; +89 K with its sign) in 11 lowest reported temperatures of growth, most of all on the nitrides, against 79 K for guessing their median. In 11 temperatures of decomposition, many only bounds and none on Cu or Ni, it was off by 264 K (51%; +264 K), or 135 K (26%; +84 K) with graphite, against 66 K. Those figures count as 650 °C the 2 that didn't grow below that, and the 7 that didn't decompose (1 with graphite)."], "members": [{"member": "CoSi(100)", "note": "Perhaps lower in rev-vdW-DF2, r²SCAN+rVV10 and optB88-vdW. Any metal from the precursor by itself grows at this compound face's rates, though it would soon cover the face, so such growth may be false. As the precursor lands, a ligand already lets go of much of its hold on the metal, so its binding includes that, and its first barriers aren't those of the whole molecule. Whether a search finds such a form is partly chance, and can make similar precursors' binding differ by over 2 eV. The precursor's carbon has no sink in the model's main runs, so any that stays shuts the face, and limits the growth by assumption. A lack of deposition by the precursor alone, or a window's upper end, is therefore no sign that it's stable. In the other limit, if its carbon can also become graphite with no barrier, which may be too easy, the precursor alone first goes on depositing at 50 °C in rev-vdW-DF2. Only bare C atoms and chains become graphite, so any other fragments can jam the face, and delay that by over 100 K. Each functional takes free Co(Me-amd)2 at its own lowest spin, with 1 unpaired electron in rev-vdW-DF2, but 3 in r²SCAN+rVV10. On the face they all began from rev-vdW-DF2's spin, so one that favours another may bind it too weakly, by up to several tenths of an eV.", "rev-vdW-DF2": 323.0, "r²SCAN+rVV10": 323.0, "optB88-vdW": 323.0, "RPBE": 348.0}, {"member": "CoSi₂(110)", "note": "None up to 923 K in RPBE. Perhaps lower in rev-vdW-DF2, r²SCAN+rVV10 and optB88-vdW. The precursor's carbon has no sink in the model's main runs, so any that stays shuts the face, and limits the growth by assumption. A lack of deposition by the precursor alone, or a window's upper end, is therefore no sign that it's stable. In the other limit, if its carbon can also become graphite with no barrier, which may be too easy, the precursor alone first goes on depositing at 350 °C in rev-vdW-DF2. Only bare C atoms and chains become graphite, so any other fragments can jam the face, and delay that by over 100 K. Each functional takes free Co(Me-amd)2 at its own lowest spin, with 1 unpaired electron in rev-vdW-DF2, but 3 in r²SCAN+rVV10. On the face they all began from rev-vdW-DF2's spin, so one that favours another may bind it too weakly, by up to several tenths of an eV.", "rev-vdW-DF2": 323.0, "r²SCAN+rVV10": 323.0, "optB88-vdW": 323.0}, {"member": "CoSi₂(111)", "note": "Perhaps lower in rev-vdW-DF2, r²SCAN+rVV10, optB88-vdW and RPBE. With shared crowding, 398 K. Any metal from the precursor by itself grows at this compound face's rates, though it would soon cover the face, so such growth may be false. As the precursor lands, a ligand already lets go of much of its hold on the metal, so its binding includes that, and its first barriers aren't those of the whole molecule. Whether a search finds such a form is partly chance, and can make similar precursors' binding differ by over 2 eV. The precursor's carbon has no sink in the model's main runs, so any that stays shuts the face, and limits the growth by assumption. A lack of deposition by the precursor alone, or a window's upper end, is therefore no sign that it's stable. In the other limit, if its carbon can also become graphite with no barrier, which may be too easy, the precursor alone first goes on depositing at 250 °C in rev-vdW-DF2. Only bare C atoms and chains become graphite, so any other fragments can jam the face, and delay that by over 100 K. Each functional takes free Co(Me-amd)2 at its own lowest spin, with 1 unpaired electron in rev-vdW-DF2, but 3 in r²SCAN+rVV10. On the face they all began from rev-vdW-DF2's spin, so one that favours another may bind it too weakly, by up to several tenths of an eV.", "rev-vdW-DF2": 323.0, "r²SCAN+rVV10": 323.0, "optB88-vdW": 323.0, "RPBE": 323.0}], "agreement": {"margin": 25.0, "all methods but RPBE": {"on_each_member's_sign": {"agree": 3, "disagree": 0}, "on_each_pair's_order": {"agree": 0, "disagree": 0, "too_close_to_tell": 3}}, "all methods": {"on_each_member's_sign": {"agree": 3, "disagree": 0}, "on_each_pair's_order": {"agree": 0, "disagree": 0, "too_close_to_tell": 3}}, "r²SCAN+rVV10 against rev-vdW-DF2": {"on_each_member's_sign": {"agree": 3, "disagree": 0}, "on_each_pair's_order": {"agree": 0, "disagree": 0, "too_close_to_tell": 3}, "mean_difference": 0.0, "mean_absolute_difference_as_percent_of_the_mean_size": 0.0, "mean_absolute_difference_in_changes_between_members_as_percent_of_their_mean_size": null}, "optB88-vdW against rev-vdW-DF2": {"on_each_member's_sign": {"agree": 3, "disagree": 0}, "on_each_pair's_order": {"agree": 0, "disagree": 0, "too_close_to_tell": 3}, "mean_difference": 0.0, "mean_absolute_difference_as_percent_of_the_mean_size": 0.0, "mean_absolute_difference_in_changes_between_members_as_percent_of_their_mean_size": null}, "RPBE against rev-vdW-DF2": {"on_each_member's_sign": {"agree": 2, "disagree": 0}, "on_each_pair's_order": {"agree": 0, "disagree": 0, "too_close_to_tell": 1}, "mean_difference": 12.5, "mean_absolute_difference_as_percent_of_the_mean_size": 3.9, "mean_absolute_difference_in_changes_between_members_as_percent_of_their_mean_size": null}}}, {"quantity": "the lowest temperature at which the precursor by itself goes on depositing if its carbon can also become graphite with no barrier, in K", "methods_and_checks": ["Our own mean-field simulations of thermal ALD on one face of the film, every 25 °C from 50 to 650 °C, with rate constants from plane-wave DFT: rev-vdW-DF2's structures and vibrations, and each functional's single points. Doses are 10 Pa of the precursor for 2 s and 100 Pa of each co-reactant for 10 s. optB88-vdW is close kin to rev-vdW-DF2, and RPBE has no dispersion, which can give a molecule a false barrier to landing. The model has only the film's own surface and buries free carbon only where a quantity says so, so it can miss the decomposition that ends a real window. It assumes that by-products never return, so that an uphill cycle can run, that a dose of Si or B limits itself, and that just one layer of a compound film can react in a cycle, and mixes freely. It also assumes that H and a co-reactant's own species don't crowd the precursor's, though in DFT's layers they do. Many windows rest on that, so a note gives rev-vdW-DF2's value with shared crowding where it differs. Each cycle has its own list of steps, whose choice can change a carbon-bearing precursor's growth hundreds of times, and decide whether there is any. A full layer can jam, since a step's products need their whole size in it, which can give a false lack of growth. Growth can be very sensitive to those sizes: making one residue 7% smaller cut one cycle's a hundredfold, and giving fragments that differ only in H their own sizes, in place of one, moved some onsets by over 200 K, in several functionals alike. Growth counts as the film's where it's near its composition, the precursor doesn't go on depositing with its residues, and no one foreign solid stays favoured, with over one atom a nm² of its foreign elements on the face, through all the doses (in unlimited growth, the precursor's) of the last cycle, or of most of the last ones where they swing. One usually is after some dose, so a real film may be impure. Growth doesn't count as self-limited where a longer dose of the precursor, or of a co-reactant with Al or Zn, was found to raise the deposit steeply, to several layers. All four functionals put every checked deposition from a halide, a carbonyl or RuO4 too far uphill, by about half of its enthalpy's mean size, so a lack of growth, or etching, may be false even where they agree. This model missed our pass mark against published processes (70% of each outcome right, and temperatures within 50 K, better than guessing their median and 75% in order). So did an earlier version, whose cases guided its changes. It ran at its own doses, on flat faces, and is fitted to no case, but wasn't built blind to any. Growth counted, self-limited or not, at any temperature that the paper tried, unless one foreign solid stayed favoured. The figures are rev-vdW-DF2's. Its new cases are too few for a pass. Of 6 processes that grew the metal, it grew it in 3, but all of those are just old cases with one more dose. In 6 that grew an oxide or a nitride, it grew no metal, but nothing else either. For 7 precursors, its temperatures of decomposition were a mean 219 K from the published ones (42% of the absolute temperature; +162 K with its sign), or 120 K (23%; +40 K) if their carbon can become graphite, against 85 K for guessing their median. Many of the published ones are only upper bounds, and one is disputed. On the old cases, which are no test of the changes, it grew the metal in 19 of the 24 that did (RPBE in 4, and rev-vdW-DF2 in 2 if every adsorbate crowds every other), and wrongly in 3 of the 11 that didn't. It was off by 78 K (16%; +58 K) in 18 lowest reported temperatures of growth, against 47 K for guessing, and by 267 K (50%; +255 K) in 8 of decomposition, or 126 K (24%; +37 K) with graphite, against 86 K. Temperatures outside 50 to 650 °C count as those ends, and without graphite 9 of the 15 precursors didn't decompose below 650 °C. Most of the processes that grew the metal burn the ligands of Ru, Rh or Ir, and none confirms the model's growth from a chloride, or of a silicide or an aluminide. The model also missed our pass mark on published processes for Co, Cu, Ni, Pt, W and four nitrides, with no silicide or aluminide among them. They were listed beforehand, but the model was then changed after runs on closely related cycles, and a few weren't calculated. In rev-vdW-DF2 it grew the metal in 13 of 15 that did (7 if every adsorbate crowds every other, and 4 in RPBE), though two of those were only a Cu precursor's own decomposition. The count stayed at 13 until more of nitrogen's steps were added, which made it 14, but that came after these results had been seen, so the gain is no test. It grew the metal in just 2 of 12 more that had been set aside as poorer tests. It grew a conducting nitride in 2 of 10 that did, and only from 450 °C. Of 28 that gave an oxide, another nitride or nothing, it wrongly grew the conductor in 11 (4 with that crowding), and nothing in 14. With O₂ or O₃ as the only co-reactant, all 12 processes of Co, Cu, Ni and W really gave oxides, but it gave the metal in 7. It was off by a mean 122 K (23% of the absolute temperature; +89 K with its sign) in 11 lowest reported temperatures of growth, most of all on the nitrides, against 79 K for guessing their median. In 11 temperatures of decomposition, many only bounds and none on Cu or Ni, it was off by 264 K (51%; +264 K), or 135 K (26%; +84 K) with graphite, against 66 K. Those figures count as 650 °C the 2 that didn't grow below that, and the 7 that didn't decompose (1 with graphite)."], "members": [{"member": "CoSi(100)", "note": "Perhaps lower in rev-vdW-DF2, optB88-vdW and RPBE. With shared crowding, 348 K. Any metal from the precursor by itself grows at this compound face's rates, though it would soon cover the face, so such growth may be false. As the precursor lands, a ligand already lets go of much of its hold on the metal, so its binding includes that, and its first barriers aren't those of the whole molecule. Whether a search finds such a form is partly chance, and can make similar precursors' binding differ by over 2 eV. The precursor's carbon has no sink in the model's main runs, so any that stays shuts the face, and limits the growth by assumption. A lack of deposition by the precursor alone, or a window's upper end, is therefore no sign that it's stable. In the other limit, if its carbon can also become graphite with no barrier, which may be too easy, the precursor alone first goes on depositing at 50 °C in rev-vdW-DF2. Only bare C atoms and chains become graphite, so any other fragments can jam the face, and delay that by over 100 K. Each functional takes free Co(Me-amd)2 at its own lowest spin, with 1 unpaired electron in rev-vdW-DF2, but 3 in r²SCAN+rVV10. On the face they all began from rev-vdW-DF2's spin, so one that favours another may bind it too weakly, by up to several tenths of an eV.", "rev-vdW-DF2": 323.0, "r²SCAN+rVV10": 423.0, "optB88-vdW": 323.0, "RPBE": 323.0}, {"member": "CoSi₂(110)", "note": "No temperature can be given in RPBE. With shared crowding, none. The precursor's carbon has no sink in the model's main runs, so any that stays shuts the face, and limits the growth by assumption. A lack of deposition by the precursor alone, or a window's upper end, is therefore no sign that it's stable. In the other limit, if its carbon can also become graphite with no barrier, which may be too easy, the precursor alone first goes on depositing at 350 °C in rev-vdW-DF2. Only bare C atoms and chains become graphite, so any other fragments can jam the face, and delay that by over 100 K. Each functional takes free Co(Me-amd)2 at its own lowest spin, with 1 unpaired electron in rev-vdW-DF2, but 3 in r²SCAN+rVV10. On the face they all began from rev-vdW-DF2's spin, so one that favours another may bind it too weakly, by up to several tenths of an eV.", "rev-vdW-DF2": 623.0, "r²SCAN+rVV10": 698.0, "optB88-vdW": 598.0}, {"member": "CoSi₂(111)", "note": "With shared crowding, 573 K. Any metal from the precursor by itself grows at this compound face's rates, though it would soon cover the face, so such growth may be false. As the precursor lands, a ligand already lets go of much of its hold on the metal, so its binding includes that, and its first barriers aren't those of the whole molecule. Whether a search finds such a form is partly chance, and can make similar precursors' binding differ by over 2 eV. The precursor's carbon has no sink in the model's main runs, so any that stays shuts the face, and limits the growth by assumption. A lack of deposition by the precursor alone, or a window's upper end, is therefore no sign that it's stable. In the other limit, if its carbon can also become graphite with no barrier, which may be too easy, the precursor alone first goes on depositing at 250 °C in rev-vdW-DF2. Only bare C atoms and chains become graphite, so any other fragments can jam the face, and delay that by over 100 K. Each functional takes free Co(Me-amd)2 at its own lowest spin, with 1 unpaired electron in rev-vdW-DF2, but 3 in r²SCAN+rVV10. On the face they all began from rev-vdW-DF2's spin, so one that favours another may bind it too weakly, by up to several tenths of an eV.", "rev-vdW-DF2": 523.0, "r²SCAN+rVV10": 448.0, "optB88-vdW": 548.0, "RPBE": 748.0}], "agreement": {"margin": 25.0, "all methods but RPBE": {"on_each_member's_sign": {"agree": 3, "disagree": 0}, "on_each_pair's_order": {"agree": 2, "disagree": 0, "too_close_to_tell": 1}}, "all methods": {"on_each_member's_sign": {"agree": 3, "disagree": 0}, "on_each_pair's_order": {"agree": 2, "disagree": 0, "too_close_to_tell": 1}}, "r²SCAN+rVV10 against rev-vdW-DF2": {"on_each_member's_sign": {"agree": 3, "disagree": 0}, "on_each_pair's_order": {"agree": 2, "disagree": 0, "too_close_to_tell": 1}, "mean_difference": 33.3, "mean_absolute_difference_as_percent_of_the_mean_size": 17.0, "mean_absolute_difference_in_changes_between_members_as_percent_of_their_mean_size": 58.3}, "optB88-vdW against rev-vdW-DF2": {"on_each_member's_sign": {"agree": 3, "disagree": 0}, "on_each_pair's_order": {"agree": 3, "disagree": 0}, "mean_difference": 0.0, "mean_absolute_difference_as_percent_of_the_mean_size": 3.4, "mean_absolute_difference_in_changes_between_members_as_percent_of_their_mean_size": 16.7}, "RPBE against rev-vdW-DF2": {"on_each_member's_sign": {"agree": 2, "disagree": 0}, "on_each_pair's_order": {"agree": 1, "disagree": 0}, "mean_difference": 112.0, "mean_absolute_difference_as_percent_of_the_mean_size": 26.6, "mean_absolute_difference_in_changes_between_members_as_percent_of_their_mean_size": 112.5}}}, {"quantity": "the width of the film's window of self-limited growth up to 400 °C, in K (25 for each temperature in it)", "methods_and_checks": ["Our own mean-field simulations of thermal ALD on one face of the film, every 25 °C from 50 to 650 °C, with rate constants from plane-wave DFT: rev-vdW-DF2's structures and vibrations, and each functional's single points. Doses are 10 Pa of the precursor for 2 s and 100 Pa of each co-reactant for 10 s. optB88-vdW is close kin to rev-vdW-DF2, and RPBE has no dispersion, which can give a molecule a false barrier to landing. The model has only the film's own surface and buries free carbon only where a quantity says so, so it can miss the decomposition that ends a real window. It assumes that by-products never return, so that an uphill cycle can run, that a dose of Si or B limits itself, and that just one layer of a compound film can react in a cycle, and mixes freely. It also assumes that H and a co-reactant's own species don't crowd the precursor's, though in DFT's layers they do. Many windows rest on that, so a note gives rev-vdW-DF2's value with shared crowding where it differs. Each cycle has its own list of steps, whose choice can change a carbon-bearing precursor's growth hundreds of times, and decide whether there is any. A full layer can jam, since a step's products need their whole size in it, which can give a false lack of growth. Growth can be very sensitive to those sizes: making one residue 7% smaller cut one cycle's a hundredfold, and giving fragments that differ only in H their own sizes, in place of one, moved some onsets by over 200 K, in several functionals alike. Growth counts as the film's where it's near its composition, the precursor doesn't go on depositing with its residues, and no one foreign solid stays favoured, with over one atom a nm² of its foreign elements on the face, through all the doses (in unlimited growth, the precursor's) of the last cycle, or of most of the last ones where they swing. One usually is after some dose, so a real film may be impure. Growth doesn't count as self-limited where a longer dose of the precursor, or of a co-reactant with Al or Zn, was found to raise the deposit steeply, to several layers. All four functionals put every checked deposition from a halide, a carbonyl or RuO4 too far uphill, by about half of its enthalpy's mean size, so a lack of growth, or etching, may be false even where they agree. This model missed our pass mark against published processes (70% of each outcome right, and temperatures within 50 K, better than guessing their median and 75% in order). So did an earlier version, whose cases guided its changes. It ran at its own doses, on flat faces, and is fitted to no case, but wasn't built blind to any. Growth counted, self-limited or not, at any temperature that the paper tried, unless one foreign solid stayed favoured. The figures are rev-vdW-DF2's. Its new cases are too few for a pass. Of 6 processes that grew the metal, it grew it in 3, but all of those are just old cases with one more dose. In 6 that grew an oxide or a nitride, it grew no metal, but nothing else either. For 7 precursors, its temperatures of decomposition were a mean 219 K from the published ones (42% of the absolute temperature; +162 K with its sign), or 120 K (23%; +40 K) if their carbon can become graphite, against 85 K for guessing their median. Many of the published ones are only upper bounds, and one is disputed. On the old cases, which are no test of the changes, it grew the metal in 19 of the 24 that did (RPBE in 4, and rev-vdW-DF2 in 2 if every adsorbate crowds every other), and wrongly in 3 of the 11 that didn't. It was off by 78 K (16%; +58 K) in 18 lowest reported temperatures of growth, against 47 K for guessing, and by 267 K (50%; +255 K) in 8 of decomposition, or 126 K (24%; +37 K) with graphite, against 86 K. Temperatures outside 50 to 650 °C count as those ends, and without graphite 9 of the 15 precursors didn't decompose below 650 °C. Most of the processes that grew the metal burn the ligands of Ru, Rh or Ir, and none confirms the model's growth from a chloride, or of a silicide or an aluminide. The model also missed our pass mark on published processes for Co, Cu, Ni, Pt, W and four nitrides, with no silicide or aluminide among them. They were listed beforehand, but the model was then changed after runs on closely related cycles, and a few weren't calculated. In rev-vdW-DF2 it grew the metal in 13 of 15 that did (7 if every adsorbate crowds every other, and 4 in RPBE), though two of those were only a Cu precursor's own decomposition. The count stayed at 13 until more of nitrogen's steps were added, which made it 14, but that came after these results had been seen, so the gain is no test. It grew the metal in just 2 of 12 more that had been set aside as poorer tests. It grew a conducting nitride in 2 of 10 that did, and only from 450 °C. Of 28 that gave an oxide, another nitride or nothing, it wrongly grew the conductor in 11 (4 with that crowding), and nothing in 14. With O₂ or O₃ as the only co-reactant, all 12 processes of Co, Cu, Ni and W really gave oxides, but it gave the metal in 7. It was off by a mean 122 K (23% of the absolute temperature; +89 K with its sign) in 11 lowest reported temperatures of growth, most of all on the nitrides, against 79 K for guessing their median. In 11 temperatures of decomposition, many only bounds and none on Cu or Ni, it was off by 264 K (51%; +264 K), or 135 K (26%; +84 K) with graphite, against 66 K. Those figures count as 650 °C the 2 that didn't grow below that, and the 7 that didn't decompose (1 with graphite)."], "members": [{"member": "CoSi(100)", "note": "Any metal from the precursor by itself grows at this compound face's rates, though it would soon cover the face, so such growth may be false. As the precursor lands, a ligand already lets go of much of its hold on the metal, so its binding includes that, and its first barriers aren't those of the whole molecule. Whether a search finds such a form is partly chance, and can make similar precursors' binding differ by over 2 eV. The precursor's carbon has no sink in the model's main runs, so any that stays shuts the face, and limits the growth by assumption. A lack of deposition by the precursor alone, or a window's upper end, is therefore no sign that it's stable. In the other limit, if its carbon can also become graphite with no barrier, which may be too easy, the precursor alone first goes on depositing at 50 °C in rev-vdW-DF2. Only bare C atoms and chains become graphite, so any other fragments can jam the face, and delay that by over 100 K. Each functional takes free Co(Me-amd)2 at its own lowest spin, with 1 unpaired electron in rev-vdW-DF2, but 3 in r²SCAN+rVV10. On the face they all began from rev-vdW-DF2's spin, so one that favours another may bind it too weakly, by up to several tenths of an eV. In rev-vdW-DF2 at 125 to 200 °C a dose converts or removes nearly all of the main solid in the one layer within reach, so with a deeper reach it might go on.", "rev-vdW-DF2": 0.0, "r²SCAN+rVV10": 0.0, "optB88-vdW": 0.0, "RPBE": 0.0}, {"member": "CoSi₂(110)", "note": "The precursor's carbon has no sink in the model's main runs, so any that stays shuts the face, and limits the growth by assumption. A lack of deposition by the precursor alone, or a window's upper end, is therefore no sign that it's stable. In the other limit, if its carbon can also become graphite with no barrier, which may be too easy, the precursor alone first goes on depositing at 350 °C in rev-vdW-DF2. Only bare C atoms and chains become graphite, so any other fragments can jam the face, and delay that by over 100 K. Each functional takes free Co(Me-amd)2 at its own lowest spin, with 1 unpaired electron in rev-vdW-DF2, but 3 in r²SCAN+rVV10. On the face they all began from rev-vdW-DF2's spin, so one that favours another may bind it too weakly, by up to several tenths of an eV.", "rev-vdW-DF2": 0.0, "r²SCAN+rVV10": 0.0, "optB88-vdW": 0.0, "RPBE": 0.0}, {"member": "CoSi₂(111)", "note": "Any metal from the precursor by itself grows at this compound face's rates, though it would soon cover the face, so such growth may be false. As the precursor lands, a ligand already lets go of much of its hold on the metal, so its binding includes that, and its first barriers aren't those of the whole molecule. Whether a search finds such a form is partly chance, and can make similar precursors' binding differ by over 2 eV. The precursor's carbon has no sink in the model's main runs, so any that stays shuts the face, and limits the growth by assumption. A lack of deposition by the precursor alone, or a window's upper end, is therefore no sign that it's stable. In the other limit, if its carbon can also become graphite with no barrier, which may be too easy, the precursor alone first goes on depositing at 250 °C in rev-vdW-DF2. Only bare C atoms and chains become graphite, so any other fragments can jam the face, and delay that by over 100 K. Each functional takes free Co(Me-amd)2 at its own lowest spin, with 1 unpaired electron in rev-vdW-DF2, but 3 in r²SCAN+rVV10. On the face they all began from rev-vdW-DF2's spin, so one that favours another may bind it too weakly, by up to several tenths of an eV. At 200 °C in rev-vdW-DF2, where no growth is given, Co starts to deposit within 200 more cycles, though perhaps not as the pure film. A functional was run so long at one temperature at most, so growth may start late at others too. In rev-vdW-DF2 at 300 to 400 °C a dose converts or removes nearly all of the main solid in the one layer within reach, so with a deeper reach it might go on.", "rev-vdW-DF2": 0.0, "r²SCAN+rVV10": 0.0, "optB88-vdW": 50.0, "RPBE": 0.0}], "agreement": {"margin": 25.0, "all methods but RPBE": {"on_each_member's_sign": {"agree": 0, "disagree": 0, "too_close_to_tell": 3}, "on_each_pair's_order": {"agree": 0, "disagree": 0, "too_close_to_tell": 3}}, "all methods": {"on_each_member's_sign": {"agree": 0, "disagree": 0, "too_close_to_tell": 3}, "on_each_pair's_order": {"agree": 0, "disagree": 0, "too_close_to_tell": 3}}, "r²SCAN+rVV10 against rev-vdW-DF2": {"on_each_member's_sign": {"agree": 0, "disagree": 0, "too_close_to_tell": 3}, "on_each_pair's_order": {"agree": 0, "disagree": 0, "too_close_to_tell": 3}, "mean_difference": 0.0, "mean_absolute_difference_as_percent_of_the_mean_size": null, "mean_absolute_difference_in_changes_between_members_as_percent_of_their_mean_size": null}, "optB88-vdW against rev-vdW-DF2": {"on_each_member's_sign": {"agree": 0, "disagree": 0, "too_close_to_tell": 3}, "on_each_pair's_order": {"agree": 0, "disagree": 0, "too_close_to_tell": 3}, "mean_difference": 16.7, "mean_absolute_difference_as_percent_of_the_mean_size": null, "mean_absolute_difference_in_changes_between_members_as_percent_of_their_mean_size": null}, "RPBE against rev-vdW-DF2": {"on_each_member's_sign": {"agree": 0, "disagree": 0, "too_close_to_tell": 3}, "on_each_pair's_order": {"agree": 0, "disagree": 0, "too_close_to_tell": 3}, "mean_difference": 0.0, "mean_absolute_difference_as_percent_of_the_mean_size": null, "mean_absolute_difference_in_changes_between_members_as_percent_of_their_mean_size": null}}}]}